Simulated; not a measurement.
{"material": "Pnma Ir₂Si(100) on P6₃/m Si₃N₄(10-10)", "family": "metals on semiconductors and insulators", "design": {"substrate": "Si3N4", "film": "Ir2Si", "fit": 1}, "method": "One abrupt interface between two stoichiometric slabs in vacuum, at 0 K, with the film strained to the substrate. Indices are on the axes of each space group's standard setting. Each crystal was relaxed beforehand in r²SCAN+rVV10 in VASP. The learned potential PET-MAD ranked its faces and endings, and with D3 chose the arrangement, and but for magnetic metals and some other magnets set the film's thinning and inner displacements and each slab's far face, which DFT holds as they are. r²SCAN+rVV10 in our DFT code (PAW, 480 eV, dipole correction) relaxed up to 6 Å on each side of the interface, and the same atoms of each slab alone, for up to three pairs of endings. The values are those of the pair with the highest work of separation less the cost of its two cuts, which is the potential's less what the bare slabs gain in DFT. Band edges are those of the unstrained bulk crystals in HSE06, plus any spin–orbit shift from r²SCAN in VASP, lined up by the atoms' potentials in each slab's middle, and followed to the interface along any field there.", "check_against_measurements": {"summary": "The barriers were compared with published measurements on 249 pairs, whatever face was measured and with a pair's two barriers related by its measured gap, and were 0.45 eV off for electrons and 0.53 for holes (root mean square), with the largest misses on wide gaps. Their differences between two substrates under one metal beat predicting none, though for electrons only narrowly without the gaps of over 5 eV, but those between two metals on one substrate didn't: they were 0.44 eV off against 0.38, though 70% of those measured at 0.2 eV or more had the right sign. The works were compared with those of 62 pairs, mostly from liquid drops on ceramics or glass and then raised by 28% (the median by which the solid metals' calculated surface energies exceed their liquids' measured surface tensions), and were 0.76 J/m² too high on average, most of all on nitrides, SiC and diamond, and their differences were worse than predicting none (1.04 against 0.54 J/m²). The dipole is unchecked. Where two metals' barriers were calculated to differ by 0.65 eV or more, the measured difference was typically a third of that, so a ranking of metals is the calculation's, and may not hold in real contacts. The 25 electron barriers that were calculated at 0.6 eV or less, with 1.5 eV or more for holes, were 0.5 eV too low on average. About a fifth of the library was added after this comparison: most of its magnets, ordered alloys and semimetals, every crystal of over 24 atoms, and those with Pr, Nd or a noble gas. Eleven electron barriers with those metals, seven of them Cr's, were then 0.77 eV off, or 0.43 without Cr on BN, which was 2.2 eV too low. Three more were stopped unfinished.", "properties": {"electron barrier": {"bar": "missed, with an error in a change of substrate of 0.63 eV, against a bar of 0.40 and 1.31 for predicting no change", "least_change_taken_as_resolved": "0.65 eV"}, "hole barrier": {"bar": "missed, with an error in a change of substrate of 0.80 eV, against a bar of 0.40 and 1.71 for predicting no change", "least_change_taken_as_resolved": "0.8 eV"}}, "failed": {"a barrier's change between two metals on one substrate": "an error of 0.44 eV, against a bar of 0.40 and 0.38 for predicting no change", "work of separation": "an error in a change of 1.04 J/m², against a bar of 0.45 and 0.54 for predicting no change"}}, "known_limit": "Against measurements of liquid metals on crystals with a gap, this method's works of separation did worse than predicting no change. They are those of ideal, clean faces, and can be many times the measured ones, above all on diamond, SiC and nitrides.", "warnings": ["Nothing tests how far the two crystals would react in time, or whether this interface could be grown. Other faces, endings or oxygen contents can give very different values."], "caution": "Some of these results are doubtful; see the notes after them.", "substrate": {"formula": "Si3N4", "space_group": "P6_3/m", "lattice_lengths_A": [7.597, 7.597, 2.903], "face": "(10-10)", "cells_in_the_ending": 1, "outer_planes_before_relaxing": "Si, N₃ at 0.6 Å, Si at 1.1 Å, Si at 1.5 Å", "on_the_relaxed_bare_face": "each element's outermost atom lies at a depth of 0.0 Å for N and 0.4 Å for Si", "hse06_gap_eV": 5.79, "r2scan_rvv10_gap_without_spin_orbit_coupling_eV": 4.97, "spin_orbit_coupling_included": false, "bare_ionisation_energy_eV": 7.93, "bare_electron_affinity_eV": 2.14}, "film": {"formula": "Ir2Si", "space_group": "Pnma", "lattice_lengths_A": [5.265, 3.976, 7.646], "face": "(100)", "cells_in_the_ending": 1, "outer_planes_before_relaxing": "Ir₂, IrSi at 1.1 Å, IrSi at 1.8 Å, Ir₂ at 2.8 Å", "on_the_relaxed_bare_face": "each element's outermost atom lies at a depth of 0.0 Å for Ir and 0.2 Å for Si", "note": "The lattice lengths are the unstrained crystal's, and the bare levels the strained film's.", "bare_work_function_eV": 4.73}, "fit": "3 cells of Ir₂Si(100) on 4 of Si₃N₄(10-10), with [001] along [1-210], in 88.2 Å² and 258 atoms; the film is strained by −0.6% and −2.7% in the plane and +2.1% along its normal", "values": {"electron_barrier_eV": 4.05, "hole_barrier_eV": 1.74, "work_of_separation_J_per_m2": 3.25, "shortest_distance_across_A": 2.02, "interface_dipole_eV": -1.46}, "standard_errors": {"work_of_separation_J_per_m2": 0.01, "electron_barrier_eV": 0.19, "hole_barrier_eV": 0.19, "interface_dipole_eV": 0.15, "shortest_distance_across_A": 0.05}, "definitions": {"electron_barrier_eV": "The substrate's conduction edge less the Fermi level.", "hole_barrier_eV": "The Fermi level less the substrate's valence edge.", "work_of_separation_J_per_m2": "The energy to part the interface into two relaxed slabs, with the film still strained.", "shortest_distance_across_A": "The shortest distance between an atom of the substrate and one of the film.", "interface_dipole_eV": "How far joining raises the film's levels against the substrate's, from where a common vacuum level puts them.", "standard_errors": "Rough allowances for tied endings, a field in a slab, charge in r²SCAN's bands or a semimetal's gap on the k-mesh. They aren't statistical, and leave out the method's own error."}, "search": ["the learned potential PET-MAD, with D3's dispersion, relaxed 48 placings of 3 pairs of endings, and has a work of separation of 3.23 J/m² for this one", "Si₃N₄ ends, before relaxing and in one cell of its face, in Si, N₃ at 0.6 Å, Si at 1.1 Å, Si at 1.5 Å", "Ir₂Si ends, before relaxing and in one cell of its face, in Ir₂, IrSi at 1.1 Å, IrSi at 1.8 Å, Ir₂ at 2.8 Å"], "other_endings": ["in the same DFT with Ir₂Si ending in Ir, IrSi at 0.8 Å, IrSi at 1.5 Å, Ir₂ at 2.5 Å (the cut goes through a plane of Ir₂, and leaves it partly filled, with Ir), which ranks 0.02 J/m² behind: electron barrier 4.43 eV, hole barrier 1.36 eV, dipole −1.73 eV and work of separation 3.23 J/m², with a bare work function of 4.83 eV for Ir₂Si and Ir–N nearest across (its joined cell's furthest atom, of N, moved 0.63 Å; less sure, for a field in a slab and states deep in a bare slab's gap)", "in the same DFT with Ir₂Si ending in Ir, IrSi at 1.1 Å, IrSi at 1.8 Å, Ir₂ at 2.8 Å (the cut goes through a plane of Ir₂, and leaves it partly filled, with Ir), which ranks 0.26 J/m² behind: electron barrier 4.09 eV, hole barrier 1.70 eV, dipole −1.38 eV and work of separation 3.01 J/m², with a bare work function of 4.84 eV for Ir₂Si and Ir–N nearest across (its joined cell's furthest atom, of N, moved 0.70 Å; less sure, for a field in a slab and states deep in a bare slab's gap)", "another pair of endings ties with the first, in this ranking or in the potential's alone, so its values could have come first"], "bonding": "shortest distance across 2.02 Å (Ir–N, the film's atom first); contacts within 1.17 times their covalent radii and 0.7 Å of both atoms' shortest: Ir–N 7.9 per nm² at 2.02–2.23 Å, Ir–Si 9.1 per nm² at 2.29–2.85 Å", "structure": {"cell_A": [[0.0, 7.597, 0.0], [-11.611, 0.0, 0.0], [0.0, 0.0, 44.8]], "symbols": "Si N N N Si Si N N Si Si N N N Si Si N N N Si Si N N Si Si N N N Si Si N N N Si Si N N Si Si N N N Si Si N N N Si Si N N Si Si N N N Si Si N N N Si Si N N Si Si N N N Si Si N N N Si Si N N Si Si N N N Si Si N N N Si Si N N Si Si N N N Si Si N N N Si Si N N Si Si N N N Si Si N N N Si Si N N Si Si N N N Si Si N N N Si Si N N Si Si N N N Si Si N N N Si Si N N Si Si N N N Si Si N N N Si Si N N Si Si N N N Si Ir Si Si Ir Ir Ir Ir Si Si Ir Ir Ir Ir Si Si Ir Ir Ir Ir Si Si Ir Ir Ir Ir Si Si Ir Ir Ir Ir Si Si Ir Ir Ir Ir Si Si Ir Ir Ir Ir Si Si Ir Ir Ir Ir Si Si Ir Ir Ir Ir Si Si Ir Ir Ir Ir Si Si Ir Ir Ir Ir Si Si Ir Ir Ir Ir Si Si Ir Ir Ir Ir Si Si Ir Ir Ir Ir Si Si Ir Ir Ir", "substrate_atoms": 168, "positions_from_the_learned_potential_A": [[-7.98, 7.37, 6.71], [-6.53, 3.79, 6.53], [-6.53, 6.57, 6.64], [-7.98, 1.39, 6.83], [-6.53, 2.33, 7.23], [-6.53, 5.01, 7.6], [-7.98, 5.27, 8.56], [-6.53, 2.35, 8.99], [-7.98, 2.41, 9.93], [-7.98, 5.4, 10.29], [-6.53, 6.23, 10.73], [-7.98, 1.01, 10.95], [-7.98, 3.8, 10.96], [-6.53, 0.22, 11.44], [-7.98, 3.58, 12.68], [-6.53, 7.6, 13.16], [-6.53, 2.78, 13.18], [-7.98, 5.17, 13.38], [-6.53, 6.0, 13.83], [-6.53, 1.38, 14.2], [-7.98, 1.41, 15.15], [-6.53, 6.19, 15.55], [-7.98, 6.22, 16.5], [-7.98, 1.59, 16.87], [-6.53, 2.43, 17.32], [-7.98, 4.82, 17.52], [-7.98, 0.0, 17.54], [-6.53, 4.01, 18.02], [-7.98, 7.38, 19.26], [-6.53, 3.82, 19.73], [-6.53, 6.58, 19.79], [-7.98, 1.38, 19.95], [-6.53, 2.22, 20.37], [-6.53, 5.17, 20.82], [-7.99, 5.18, 21.78], [-6.53, 2.44, 22.09], [-8.0, 2.36, 23.0], [-8.03, 5.16, 23.52], [-6.53, 5.97, 23.95], [-7.98, 0.81, 23.75], [-8.05, 3.59, 24.19], [-6.53, 0.1, 24.28], [-5.08, 7.37, 6.71], [-3.63, 3.79, 6.53], [-3.63, 6.57, 6.64], [-5.08, 1.39, 6.83], [-3.63, 2.33, 7.23], [-3.63, 5.01, 7.6], [-5.08, 5.27, 8.56], [-3.63, 2.35, 8.99], [-5.08, 2.41, 9.93], [-5.08, 5.4, 10.29], [-3.63, 6.23, 10.73], [-5.08, 1.01, 10.95], [-5.08, 3.8, 10.96], [-3.63, 0.22, 11.44], [-5.08, 3.58, 12.68], [-3.63, 7.6, 13.16], [-3.63, 2.78, 13.18], [-5.08, 5.17, 13.38], [-3.63, 6.0, 13.83], [-3.63, 1.38, 14.2], [-5.08, 1.41, 15.15], [-3.63, 6.19, 15.55], [-5.08, 6.22, 16.5], [-5.08, 1.59, 16.87], [-3.63, 2.43, 17.32], [-5.08, 4.82, 17.52], [-5.08, 0.0, 17.54], [-3.63, 4.01, 18.02], [-5.08, 7.38, 19.26], [-3.64, 3.81, 19.72], [-3.63, 6.58, 19.77], [-5.08, 1.38, 19.95], [-3.62, 2.22, 20.38], [-3.63, 5.17, 20.79], [-5.07, 5.18, 21.78], [-3.61, 2.44, 22.09], [-5.06, 2.36, 23.0], [-5.03, 5.16, 23.52], [-3.6, 6.07, 23.99], [-5.08, 0.82, 23.75], [-5.02, 3.59, 24.19], [-3.64, 0.2, 24.52], [-2.18, 7.37, 6.71], [-0.72, 3.79, 6.53], [-0.73, 6.57, 6.64], [-2.18, 1.39, 6.83], [-0.73, 2.33, 7.23], [-0.73, 5.01, 7.6], [-2.18, 5.27, 8.56], [-0.73, 2.35, 8.99], [-2.18, 2.41, 9.93], [-2.18, 5.4, 10.29], [-0.73, 6.23, 10.73], [-2.18, 1.01, 10.95], [-2.18, 3.8, 10.96], [-0.73, 0.22, 11.44], [-2.18, 3.58, 12.68], [-0.73, 7.6, 13.16], [-0.73, 2.78, 13.18], [-2.18, 5.17, 13.38], [-0.73, 6.0, 13.83], [-0.73, 1.38, 14.2], [-2.18, 1.41, 15.15], [-0.73, 6.19, 15.55], [-2.18, 6.22, 16.5], [-2.18, 1.59, 16.87], [-0.73, 2.43, 17.32], [-2.18, 4.82, 17.52], [-2.18, 0.0, 17.54], [-0.73, 4.01, 18.02], [-2.18, 7.38, 19.26], [-0.73, 3.8, 19.73], [-0.73, 6.58, 19.77], [-2.18, 1.38, 19.92], [-0.72, 2.2, 20.38], [-0.72, 5.17, 20.78], [-2.18, 5.18, 21.72], [-0.72, 2.35, 22.08], [-2.16, 2.41, 23.05], [-2.13, 5.27, 23.46], [-0.72, 6.2, 23.81], [-2.2, 0.93, 23.93], [-2.05, 3.71, 24.15], [-0.72, 0.19, 24.52], [-10.89, 7.37, 6.71], [-9.43, 3.79, 6.53], [-9.44, 6.57, 6.64], [-10.89, 1.39, 6.83], [-9.43, 2.33, 7.23], [-9.43, 5.01, 7.6], [-10.88, 5.27, 8.56], [-9.43, 2.35, 8.99], [-10.88, 2.41, 9.93], [-10.89, 5.4, 10.29], [-9.44, 6.23, 10.73], [-10.89, 1.01, 10.95], [-10.89, 3.8, 10.96], [-9.43, 0.22, 11.44], [-10.89, 3.58, 12.68], [-9.43, 7.6, 13.16], [-9.43, 2.78, 13.18], [-10.89, 5.17, 13.38], [-9.43, 6.0, 13.83], [-9.43, 1.38, 14.2], [-10.89, 1.41, 15.15], [-9.43, 6.19, 15.55], [-10.89, 6.22, 16.5], [-10.89, 1.59, 16.87], [-9.43, 2.43, 17.32], [-10.89, 4.82, 17.52], [-10.89, 0.0, 17.54], [-9.43, 4.01, 18.02], [-10.89, 7.38, 19.26], [-9.42, 3.81, 19.72], [-9.43, 6.58, 19.77], [-10.88, 1.38, 19.92], [-9.44, 2.22, 20.38], [-9.43, 5.17, 20.79], [-10.88, 5.18, 21.72], [-9.45, 2.44, 22.09], [-10.9, 2.41, 23.05], [-10.94, 5.26, 23.46], [-9.46, 6.07, 23.99], [-10.86, 0.93, 23.93], [-11.01, 3.71, 24.16], [-9.42, 0.2, 24.52], [-10.4, 4.15, 38.27], [-10.4, 1.76, 38.2], [-0.73, 5.6, 37.99], [-0.72, 0.46, 37.57], [-0.72, 3.03, 36.75], [-10.4, 6.33, 36.6], [-10.4, 1.38, 35.72], [-10.4, 4.0, 35.73], [-0.73, 0.03, 35.2], [-0.73, 5.2, 34.91], [-0.73, 2.42, 34.12], [-10.4, 6.9, 33.88], [-10.4, 4.14, 33.17], [-10.4, 1.67, 32.9], [-0.73, 5.47, 32.5], [-0.73, 0.34, 32.23], [-0.73, 3.15, 31.49], [-10.42, 6.21, 31.23], [-10.4, 1.43, 30.49], [-10.4, 3.85, 30.19], [-0.72, 0.17, 29.73], [-0.72, 5.16, 29.5], [-0.72, 2.42, 28.74], [-10.41, 6.94, 28.61], [-10.38, 4.06, 27.79], [-10.56, 1.93, 26.9], [-0.73, 5.47, 27.1], [-0.73, 0.33, 26.9], [-0.73, 3.48, 25.81], [-10.27, 6.19, 26.09], [-2.66, 4.15, 38.27], [-2.66, 1.76, 38.2], [-4.6, 5.6, 37.99], [-4.59, 0.46, 37.57], [-4.6, 3.03, 36.75], [-2.66, 6.33, 36.6], [-2.66, 1.38, 35.72], [-2.66, 4.0, 35.73], [-4.6, 0.03, 35.2], [-4.6, 5.2, 34.91], [-4.6, 2.42, 34.12], [-2.66, 6.9, 33.88], [-2.66, 4.14, 33.17], [-2.66, 1.67, 32.9], [-4.6, 5.47, 32.5], [-4.6, 0.34, 32.23], [-4.6, 3.15, 31.49], [-2.64, 6.21, 31.23], [-2.65, 1.43, 30.48], [-2.67, 3.86, 30.2], [-4.58, 0.22, 29.72], [-4.58, 5.24, 29.59], [-4.63, 2.48, 28.82], [-2.65, 6.93, 28.61], [-2.68, 4.06, 27.81], [-2.51, 1.94, 26.88], [-4.65, 5.51, 27.21], [-4.44, 0.56, 26.91], [-4.78, 3.27, 26.16], [-2.79, 6.17, 26.09], [-6.53, 4.15, 38.27], [-6.53, 1.76, 38.2], [-8.47, 5.6, 37.99], [-8.46, 0.46, 37.57], [-8.47, 3.03, 36.75], [-6.53, 6.33, 36.6], [-6.53, 1.38, 35.72], [-6.53, 4.0, 35.73], [-8.47, 0.03, 35.2], [-8.47, 5.2, 34.91], [-8.47, 2.42, 34.12], [-6.53, 6.9, 33.88], [-6.53, 4.14, 33.17], [-6.53, 1.67, 32.9], [-8.47, 5.47, 32.5], [-8.47, 0.34, 32.23], [-8.47, 3.15, 31.49], [-6.53, 6.23, 31.24], [-6.53, 1.43, 30.51], [-6.53, 3.89, 30.29], [-8.48, 0.22, 29.72], [-8.49, 5.24, 29.59], [-8.43, 2.48, 28.82], [-6.53, 7.01, 28.62], [-6.53, 4.19, 27.96], [-6.52, 1.84, 27.17], [-8.41, 5.51, 27.2], [-8.6, 0.56, 26.91], [-8.28, 3.28, 26.16], [-6.53, 6.37, 26.12]], "relaxed_positions_A": [[-7.98, 7.37, 6.71], [-6.53, 3.79, 6.53], [-6.53, 6.57, 6.64], [-7.98, 1.39, 6.83], [-6.53, 2.33, 7.23], [-6.53, 5.01, 7.6], [-7.98, 5.27, 8.56], [-6.53, 2.35, 8.99], [-7.98, 2.41, 9.93], [-7.98, 5.4, 10.29], [-6.53, 6.23, 10.73], [-7.98, 1.01, 10.95], [-7.98, 3.8, 10.96], [-6.53, 0.22, 11.44], [-7.98, 3.58, 12.68], [-6.53, 7.6, 13.16], [-6.53, 2.78, 13.18], [-7.98, 5.17, 13.38], [-6.53, 6.0, 13.83], [-6.53, 1.38, 14.2], [-7.98, 1.41, 15.15], [-6.53, 6.19, 15.55], [-7.98, 6.22, 16.5], [-7.98, 1.59, 16.87], [-6.53, 2.43, 17.32], [-7.98, 4.82, 17.52], [-7.98, 0.0, 17.54], [-6.53, 4.01, 18.02], [-7.98, 7.38, 19.26], [-6.53, 3.82, 19.74], [-6.53, 6.58, 19.79], [-7.98, 1.38, 19.94], [-6.53, 2.22, 20.38], [-6.53, 5.18, 20.83], [-8.0, 5.19, 21.8], [-6.53, 2.46, 22.09], [-8.0, 2.35, 23.01], [-8.03, 5.15, 23.54], [-6.53, 5.94, 24.0], [-7.98, 0.79, 23.72], [-8.05, 3.58, 24.21], [-6.53, 0.1, 24.26], [-5.08, 7.37, 6.71], [-3.63, 3.79, 6.53], [-3.63, 6.57, 6.64], [-5.08, 1.39, 6.83], [-3.63, 2.33, 7.23], [-3.63, 5.01, 7.6], [-5.08, 5.27, 8.56], [-3.63, 2.35, 8.99], [-5.08, 2.41, 9.93], [-5.08, 5.4, 10.29], [-3.63, 6.23, 10.73], [-5.08, 1.01, 10.95], [-5.08, 3.8, 10.96], [-3.63, 0.22, 11.44], [-5.08, 3.58, 12.68], [-3.63, 7.6, 13.16], [-3.63, 2.78, 13.18], [-5.08, 5.17, 13.38], [-3.63, 6.0, 13.83], [-3.63, 1.38, 14.2], [-5.08, 1.41, 15.15], [-3.63, 6.19, 15.55], [-5.08, 6.22, 16.5], [-5.08, 1.59, 16.87], [-3.63, 2.43, 17.32], [-5.08, 4.82, 17.52], [-5.08, 0.0, 17.54], [-3.63, 4.01, 18.02], [-5.08, 7.38, 19.26], [-3.64, 3.81, 19.73], [-3.63, 6.58, 19.77], [-5.08, 1.38, 19.94], [-3.62, 2.22, 20.38], [-3.63, 5.17, 20.8], [-5.07, 5.19, 21.8], [-3.61, 2.44, 22.09], [-5.06, 2.35, 23.01], [-5.03, 5.15, 23.54], [-3.59, 6.05, 24.04], [-5.08, 0.79, 23.72], [-5.01, 3.58, 24.22], [-3.65, 0.2, 24.54], [-2.18, 7.37, 6.71], [-0.72, 3.79, 6.53], [-0.73, 6.57, 6.64], [-2.18, 1.39, 6.83], [-0.73, 2.33, 7.23], [-0.73, 5.01, 7.6], [-2.18, 5.27, 8.56], [-0.73, 2.35, 8.99], [-2.18, 2.41, 9.93], [-2.18, 5.4, 10.29], [-0.73, 6.23, 10.73], [-2.18, 1.01, 10.95], [-2.18, 3.8, 10.96], [-0.73, 0.22, 11.44], [-2.18, 3.58, 12.68], [-0.73, 7.6, 13.16], [-0.73, 2.78, 13.18], [-2.18, 5.17, 13.38], [-0.73, 6.0, 13.83], [-0.73, 1.38, 14.2], [-2.18, 1.41, 15.15], [-0.73, 6.19, 15.55], [-2.18, 6.22, 16.5], [-2.18, 1.59, 16.87], [-0.73, 2.43, 17.32], [-2.18, 4.82, 17.52], [-2.18, 0.0, 17.54], [-0.73, 4.01, 18.02], [-2.18, 7.38, 19.26], [-0.73, 3.8, 19.73], [-0.73, 6.58, 19.76], [-2.18, 1.38, 19.91], [-0.73, 2.2, 20.38], [-0.73, 5.17, 20.78], [-2.18, 5.19, 21.73], [-0.73, 2.33, 22.08], [-2.16, 2.39, 23.05], [-2.12, 5.25, 23.47], [-0.73, 6.19, 23.83], [-2.21, 0.91, 23.92], [-2.05, 3.69, 24.15], [-0.73, 0.18, 24.53], [-10.89, 7.37, 6.71], [-9.43, 3.79, 6.53], [-9.44, 6.57, 6.64], [-10.89, 1.39, 6.83], [-9.43, 2.33, 7.23], [-9.43, 5.01, 7.6], [-10.88, 5.27, 8.56], [-9.43, 2.35, 8.99], [-10.88, 2.41, 9.93], [-10.89, 5.4, 10.29], [-9.44, 6.23, 10.73], [-10.89, 1.01, 10.95], [-10.89, 3.8, 10.96], [-9.43, 0.22, 11.44], [-10.89, 3.58, 12.68], [-9.43, 7.6, 13.16], [-9.43, 2.78, 13.18], [-10.89, 5.17, 13.38], [-9.43, 6.0, 13.83], [-9.43, 1.38, 14.2], [-10.89, 1.41, 15.15], [-9.43, 6.19, 15.55], [-10.89, 6.22, 16.5], [-10.89, 1.59, 16.87], [-9.43, 2.43, 17.32], [-10.89, 4.82, 17.52], [-10.89, 0.0, 17.54], [-9.43, 4.01, 18.02], [-10.89, 7.38, 19.26], [-9.42, 3.81, 19.73], [-9.43, 6.58, 19.77], [-10.88, 1.38, 19.91], [-9.44, 2.22, 20.38], [-9.43, 5.17, 20.8], [-10.88, 5.19, 21.73], [-9.45, 2.44, 22.09], [-10.9, 2.39, 23.05], [-10.94, 5.25, 23.47], [-9.47, 6.05, 24.04], [-10.85, 0.91, 23.92], [-11.01, 3.69, 24.15], [-9.41, 0.2, 24.54], [-10.4, 4.15, 38.32], [-10.4, 1.76, 38.25], [-0.72, 5.6, 38.04], [-0.72, 0.46, 37.62], [-0.72, 3.03, 36.8], [-10.4, 6.33, 36.65], [-10.4, 1.38, 35.77], [-10.4, 4.0, 35.78], [-0.72, 0.03, 35.25], [-0.72, 5.2, 34.96], [-0.72, 2.42, 34.17], [-10.4, 6.9, 33.93], [-10.4, 4.14, 33.22], [-10.4, 1.67, 32.95], [-0.72, 5.47, 32.55], [-0.72, 0.34, 32.28], [-0.72, 3.15, 31.54], [-10.41, 6.19, 31.26], [-10.4, 1.45, 30.53], [-10.39, 3.86, 30.23], [-0.72, 0.12, 29.85], [-0.73, 5.17, 29.56], [-0.72, 2.35, 28.78], [-10.42, 6.95, 28.64], [-10.39, 4.05, 27.86], [-10.56, 1.94, 26.91], [-0.72, 5.47, 27.19], [-0.72, 0.33, 26.89], [-0.73, 3.49, 25.85], [-10.29, 6.11, 26.11], [-2.66, 4.15, 38.32], [-2.66, 1.76, 38.25], [-4.59, 5.6, 38.04], [-4.59, 0.46, 37.62], [-4.59, 3.03, 36.8], [-2.66, 6.33, 36.65], [-2.66, 1.38, 35.77], [-2.66, 4.0, 35.78], [-4.59, 0.03, 35.25], [-4.59, 5.2, 34.96], [-4.59, 2.42, 34.17], [-2.66, 6.9, 33.93], [-2.66, 4.14, 33.22], [-2.66, 1.67, 32.95], [-4.59, 5.47, 32.55], [-4.59, 0.34, 32.28], [-4.6, 3.15, 31.54], [-2.65, 6.19, 31.26], [-2.66, 1.45, 30.53], [-2.67, 3.86, 30.23], [-4.58, 0.16, 29.84], [-4.6, 5.25, 29.58], [-4.61, 2.41, 28.84], [-2.64, 6.96, 28.64], [-2.67, 4.05, 27.86], [-2.5, 1.94, 26.91], [-4.65, 5.49, 27.23], [-4.42, 0.53, 26.9], [-4.68, 3.22, 26.18], [-2.77, 6.11, 26.11], [-6.53, 4.15, 38.32], [-6.53, 1.76, 38.25], [-8.47, 5.6, 38.04], [-8.46, 0.46, 37.62], [-8.46, 3.03, 36.8], [-6.53, 6.33, 36.65], [-6.53, 1.38, 35.77], [-6.53, 4.0, 35.78], [-8.47, 0.03, 35.25], [-8.46, 5.2, 34.96], [-8.46, 2.42, 34.17], [-6.53, 6.9, 33.93], [-6.53, 4.14, 33.22], [-6.53, 1.67, 32.95], [-8.47, 5.47, 32.55], [-8.46, 0.34, 32.28], [-8.47, 3.15, 31.54], [-6.53, 6.21, 31.26], [-6.53, 1.47, 30.57], [-6.53, 3.86, 30.22], [-8.49, 0.16, 29.84], [-8.46, 5.25, 29.58], [-8.45, 2.41, 28.84], [-6.53, 7.09, 28.64], [-6.53, 4.13, 27.87], [-6.53, 1.8, 27.14], [-8.41, 5.49, 27.23], [-8.64, 0.53, 26.9], [-8.39, 3.22, 26.18], [-6.53, 6.42, 26.16]], "largest_force_eV_per_A": 0.077}, "notes_on_the_results": {"warnings": ["The slab of Si₃N₄ carries a field, by which its levels are put 0.36 eV higher at the interface than in its middle. The values are less sure for that.", "Alone, the slab of Si₃N₄ has states deep in its gap, as a face that isn't fully reconstructed does. Its bare levels, the dipole and the work may therefore be far from a real surface's, and so may the line-up where the crystals hardly bond.", "Alone, the slab of Ir₂Si has rearranged, moving an atom of Si by 1.3 Å. Its bare levels are that slab's, and the work is measured against it."]}, "run_times": ["structure search with the learned potential PET-MAD and D3 (258 atoms): 1,113 s on 16 vCPUs (AMD EPYC).", "r²SCAN+rVV10 potentials and edges of a bulk crystal in our DFT code (14 atoms): 7 s on 16 vCPUs (AMD EPYC).", "HSE06 band edges of a bulk crystal in our DFT code (14 atoms): 12 s on 16 vCPUs (AMD EPYC).", "r²SCAN+rVV10 relaxation of a slab in our DFT code, 7 runs (90 to 258 atoms): 66 to 631 s each on 16 vCPUs (AMD EPYC).", "r²SCAN+rVV10 single point of a slab in our DFT code, 3 runs (258 atoms): 227 to 369 s each on 60 vCPUs (AMD EPYC, Intel Xeon).", "r²SCAN+rVV10 single point of a slab in our DFT code, 4 runs (90 to 168 atoms): 102 to 203 s each on 16 vCPUs (AMD EPYC)."]}